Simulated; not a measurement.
{"formula": "LiSbPo2", "space_group": "C2/c", "property": "orbital make-up of the electronic states", "method": {"name": "r²SCAN+rVV10, with Löwdin's projections of the states", "program": "our DFT code", "known_error": "In our tests on 61 crystals, our DFT code and VASP agreed within 0.05 eV on a centre and 1 point on a share nine times in ten, but another choice of orbitals often changes a share by 10 to 60% of itself, and typically moves a centre by 0.1 eV, or by 0.3 for an early metal's d and 0.7 for a metal's p."}, "notes": ["Our DFT code projects the states on free atoms' orbitals, made orthogonal by Löwdin's method, and our own script averages over energy, so counts and shares are approximate.", "A shell's centre is the mean energy of the middle 80% of its filled states, over all its element's atoms, and its marks are the means around their 10% and 90% points. Its count includes its share of the bonds, so a formally empty shell has one too.", "Energies are from the Fermi level, and states are counted down to −17 eV. A shell may have gaps between its marks, so its centre is a mean and needn't be a level. Weight in a distant band can pull a mark far out, and the centre too.", "Densities of states are of both spins, and are converged to about 5%, except beside narrow peaks and in dips. Those at the Fermi level are averaged over about 0.1 eV, so beside a steep edge they take in its tail.", "The rest of the states lies in shells that aren't named, such as most elements' outer s, or in no orbital, as between the atoms. Most metals' empty p shells aren't projected on, so their neighbours' counts and shares take in part of that weight.", "These states are calculated without spin–orbit coupling, which would split Po 6p and Sb 5p.", "The remaining notes are on the crystal's structure and ground state.", "Nearly all the compounds of Po from which the hull is built are copies of like elements' compounds, so a missing competing phase is likelier than usual."], "values": {"filled_shells": {"Sb 5s": {"electrons_per_atom": 1.9, "centre_eV": -8.89, "lower_mark_eV": -11.8, "upper_mark_eV": -3.3}, "Sb 5p": {"electrons_per_atom": 2.9, "centre_eV": -3.28, "lower_mark_eV": -8.1, "upper_mark_eV": -1.3}, "Po 6p": {"electrons_per_atom": 4.5, "centre_eV": -2.14, "lower_mark_eV": -4.9, "upper_mark_eV": -0.5}}, "states_at_the_fermi_level_per_eV_per_atom": 0.12, "mean_states_per_eV_per_atom_in_ranges_from_the_fermi_level": {"−1.5 to 0 eV": 0.69, "−0.3 to 0 eV": 0.33, "0 to 0.3 eV": 0.081, "0 to 1.5 eV": 0.23}, "shares_at_the_fermi_level_percent": {"Po 6p": 70, "Sb 5p": 17, "Sb 5s": 9, "the rest": 4}, "states_at_the_fermi_level_per_eV_per_atom_of_its_element": {"Sb 5s": 0.045, "Sb 5p": 0.083, "Po 6p": 0.17}}, "structure": {"cell": {"a": 8.724, "b": 8.914, "c": 7.653, "beta": 124.14}, "sites": [["Li", "4e", 0, 0.1166, 0.25], ["Sb", "4e", 0, 0.6498, 0.25], ["Po", "8f", 0.2566, 0.1315, 0.7505]], "relaxed_in": "r²SCAN+rVV10", "starting_structure": "a guess, made by putting other elements into another crystal's structure, with its cell estimated from like compounds, by learned potentials and a fit to DFT's volumes"}, "ground_state": {"method": "r²SCAN+rVV10", "program": "our DFT code", "energy_above_hull_meV_per_atom": 45, "magnetic_order": "none"}, "notes_on_the_results": {"notes": ["Within 1.5 eV of the Fermi level the density of states, per eV and atom and averaged over about 0.1 eV, is highest (0.84) at −1.30 eV. Within 1.5 eV of the Fermi level it is lowest (0.070) at +0.10 eV.", "The remaining notes are on the crystal's structure and ground state.", "Spin–orbit coupling takes the ground state's density of states at the Fermi level from 0.12 to 0.17 per eV per atom."]}, "run_times": {"this_property": ["Our DFT code, r²SCAN+rVV10 single point with density of states (8 atoms, 294 k-points, 1,584-point k-mesh for the density of states): 31 s on 16 vCPUs (AMD EPYC)."]}}